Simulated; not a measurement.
{"series": "Ordered monolayers: R = 11-hydroxyundecyl; bare Au(111); 5.49 molecules per nm²", "what_changes": "the head", "about": "These values are gathered from the members' own records, and the series may have further members that aren't given here. A pair of members is compared in the methods that have both. The methods disagree on it if two put it in opposite orders, each by more than any stated margin, and it's otherwise too close to tell if one is within that margin. Signs are counted likewise. A percentage is null where the mean size is within the margin. Agreement between methods doesn't show that they're right.", "quantities": [{"quantity": "the energy of the equation, per molecule, in eV", "methods_and_checks": ["Plane-wave PAW DFT in VASP 6.6.1, at 0 K with no vibrations. rev-vdW-DF2 relaxed the structures, and r²SCAN+rVV10, optB88-vdW and BEEF-vdW are single points on those. These calculations missed our marks against measured monolayers, as their changes of work function are off by 69 to 87%, mostly too negative, and their energies are unchecked. A second, harder search of 55 random layers found a packing over 0.1 eV lower for 3 of them, by up to 0.3 eV (16%). It moved their changes of work function, which depend strongly on the packing, by about 0.14 eV (12%) on average, and by up to 1.6 eV."], "members": [{"member": "R–COOH → RCOO* + ½ H₂", "rev-vdW-DF2": -0.79, "r²SCAN+rVV10": -0.94, "optB88-vdW": -1.27, "BEEF-vdW": -0.01}, {"member": "R–SH → RS* + ½ H₂", "rev-vdW-DF2": -1.42, "r²SCAN+rVV10": -1.51, "optB88-vdW": -1.77, "BEEF-vdW": -0.61}], "agreement": {"margin": 0.1, "all methods": {"on_each_member's_sign": {"agree": 1, "disagree": 0, "too_close_to_tell": 1}, "on_each_pair's_order": {"agree": 1, "disagree": 0}}, "r²SCAN+rVV10 against rev-vdW-DF2": {"on_each_member's_sign": {"agree": 2, "disagree": 0}, "on_each_pair's_order": {"agree": 1, "disagree": 0}, "mean_difference": -0.12, "mean_absolute_difference_as_percent_of_the_mean_size": 10.9, "mean_absolute_difference_in_changes_between_members_as_percent_of_their_mean_size": 9.5}, "optB88-vdW against rev-vdW-DF2": {"on_each_member's_sign": {"agree": 2, "disagree": 0}, "on_each_pair's_order": {"agree": 1, "disagree": 0}, "mean_difference": -0.415, "mean_absolute_difference_as_percent_of_the_mean_size": 37.6, "mean_absolute_difference_in_changes_between_members_as_percent_of_their_mean_size": 20.6}, "BEEF-vdW against rev-vdW-DF2": {"on_each_member's_sign": {"agree": 1, "disagree": 0, "too_close_to_tell": 1}, "on_each_pair's_order": {"agree": 1, "disagree": 0}, "mean_difference": 0.795, "mean_absolute_difference_as_percent_of_the_mean_size": 71.9, "mean_absolute_difference_in_changes_between_members_as_percent_of_their_mean_size": 4.8}}}, {"quantity": "the change of work function, in eV", "methods_and_checks": ["Plane-wave PAW DFT in VASP 6.6.1, at 0 K with no vibrations. rev-vdW-DF2 relaxed the structures, and r²SCAN+rVV10, optB88-vdW and BEEF-vdW are single points on those. These calculations missed our marks against measured monolayers, as their changes of work function are off by 69 to 87%, mostly too negative, and their energies are unchecked. A second, harder search of 55 random layers found a packing over 0.1 eV lower for 3 of them, by up to 0.3 eV (16%). It moved their changes of work function, which depend strongly on the packing, by about 0.14 eV (12%) on average, and by up to 1.6 eV."], "members": [{"member": "R–COOH → RCOO* + ½ H₂", "rev-vdW-DF2": -1.12, "r²SCAN+rVV10": -0.96, "optB88-vdW": -1.05, "BEEF-vdW": -0.82}, {"member": "R–SH → RS* + ½ H₂", "rev-vdW-DF2": -0.9, "r²SCAN+rVV10": -0.82, "optB88-vdW": -0.84, "BEEF-vdW": -0.64}], "agreement": {"margin": 0.3, "all methods": {"on_each_member's_sign": {"agree": 2, "disagree": 0}, "on_each_pair's_order": {"agree": 0, "disagree": 0, "too_close_to_tell": 1}}, "r²SCAN+rVV10 against rev-vdW-DF2": {"on_each_member's_sign": {"agree": 2, "disagree": 0}, "on_each_pair's_order": {"agree": 0, "disagree": 0, "too_close_to_tell": 1}, "mean_difference": 0.12, "mean_absolute_difference_as_percent_of_the_mean_size": 11.9, "mean_absolute_difference_in_changes_between_members_as_percent_of_their_mean_size": null}, "optB88-vdW against rev-vdW-DF2": {"on_each_member's_sign": {"agree": 2, "disagree": 0}, "on_each_pair's_order": {"agree": 0, "disagree": 0, "too_close_to_tell": 1}, "mean_difference": 0.065, "mean_absolute_difference_as_percent_of_the_mean_size": 6.4, "mean_absolute_difference_in_changes_between_members_as_percent_of_their_mean_size": null}, "BEEF-vdW against rev-vdW-DF2": {"on_each_member's_sign": {"agree": 2, "disagree": 0}, "on_each_pair's_order": {"agree": 0, "disagree": 0, "too_close_to_tell": 1}, "mean_difference": 0.28, "mean_absolute_difference_as_percent_of_the_mean_size": 27.7, "mean_absolute_difference_in_changes_between_members_as_percent_of_their_mean_size": null}}}]}